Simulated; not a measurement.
{"film": "amorphous In₂O₃", "defect": "an oxygen vacancy", "series": "Oxygen vacancies in amorphous In₂O₃, from site to site", "method": "Plane-wave PAW DFT in our DFT code, at the one k-point (¼, ¼, ¼) and at the film's own fixed lattice. r²SCAN found the structures, with the middle of a smooth cutoff at 330 eV in the searches and then at 540 eV. HSE06, DD-PBE0 and HISS are single points at those structures, at 510 eV. DD-PBE0 has 1/ε∞ = 0.243 of exact exchange, by the film's calculated ε∞, and HISS is a double range-separated hybrid. An even number of electrons was relaxed without spin, and then tested for a lower magnetic state in r²SCAN, but in the hybrids only at saddles with a narrow gap. \"HSE06, relaxed\" is no single point, but has each structure converged again in HSE06. At each charge DFT relaxed starting structures about the site, and for a full shell that stayed there a learned potential proposed more. The lowest form at the site was taken, which needn't be the lowest in the cell. Where hops were searched, it then settled, step by step, into any lower minimum that it reaches with its electrons kept, either over less than 0.2 eV or, if that minimum is no hop away, by a way no higher than its lowest hop. Values are for the settled form unless they say otherwise. A vacancy lies at that O site of the perfect film which is left over when all O are matched to those by the least movement, so it can move while trapped electrons stay on some of the same metals. An ionised one often settles at another site, and its main level then includes that move. Annealing, which wasn't done, would let an ionised one find lower sites and the glass close up further about it, and so raise its levels. A hop moves an O or H by over 1.5 Å to another site, or changes what an H is bonded to. It keeps any trapped electrons at every minimum and saddle on its way, and in r²SCAN has a barrier back of at least 0.15 eV. Its barrier is r²SCAN's highest saddle over the start, with no zero-point energy or correction for images. Where it has several, those within 0.1 eV of that one were tested too, and some lower ones, as where its prefactor is large. Its rate adds the waiting time over any of them that lengthens the wait by a quarter or more in some method. An untested one may still be the slowest. A rate is along that one way, and counts no time in any minimum but the start. A hop's end may fall further. A single hop may be undone, so these aren't the activation energies of diffusion. Climbing-image nudged elastic bands (NEBs) ran towards the likeliest neighbouring minima. A saddle was sought at each hump, and any that converged was relaxed down both sides, until saddles, or NEBs with no hump, joined the two ends, or a few rounds had run. The lowest hops found are given, with each sort of end in turn. Rates are from harmonic transition-state theory with quantum modes and no thermal expansion, times Skodje and Truhlar's tunnelling factor for a parabolic barrier. A prefactor is one saddle's rate divided by exp(−barrier/kT), so it includes the zero-point energy, which the barrier leaves out. Every method's rate has r²SCAN's prefactor, in which any other mode within 15 cm⁻¹ of zero counts as 15. The modes are the whole cell's, at the lower cutoff. Structures and charges are r²SCAN's. In, Ga and Zn count as bonded to O within 2.65, 2.35 and 2.5 Å, and to H within 2.45, 2.2 and 2.25. A bond to O is broken or made if it passes that by 0.15 Å on both sides. Coordinates are in Å from the O, the vacant site, the H or the middle of two H.", "film's_making": "The film is modelled by 7 cubic, periodic and stoichiometric cells of 180 atoms, with no surface and no hydrogen of their own. A learned potential cooled each from a melt, at 30 K/ps from 1,900 to 700 K, at no pressure. Most compositions were cooled more slowly, but those like this one then tend to crystallise. 5 more of this film's cells were dropped for beginning to crystallise. r²SCAN relaxed the cells to zero pressure, though a cube keeps a shear stress of about 1 GPa, and aged them: it put a vacancy (neutral, and +2) or a proton at each O, or a hydride beside each metal atom, relaxed, undid that and relaxed again, and kept any form that was over 0.04 eV lower with no O–O or metal–metal bond. A wider search can still find lower ones. A sputtered or ALD film isn't made so, and its structure may differ.", "known_errors": "At 34 sites r²SCAN's search was repeated with twice the effort and another seed. Of their 50 lowest barriers, 37 stayed within 0.05 eV. The rest moved by a median of 24%, and three several-fold, mostly as the defect began in another form. At the full cutoff and with opposite finite differences, 12 hops' r²SCAN prefactors moved by 0.08 of a decade (root mean square; 20%), but the harmonic approximation itself wasn't tested. Converged again in cells eight times as large, in r²SCAN at the lower cutoff, 61 barriers moved by 0.10 eV (root mean square; 12% of their mean), and most where the defect rearranges the film widely. Nine more had saddles whose filled level lay over r²SCAN's conduction edge or within 0.3 eV of it, and at least four of those ionised. Even with their electrons kept at the defect, the nine fell by 25% on average (17% in HSE06 at those structures), and two by over 75%. At the same structures, 31 r²SCAN barriers differed in VASP by 0.05 eV (root mean square; 6%). Against the RPA at the same structures, 36 barriers of defects with H were on average 12% lower in r²SCAN, and 7 to 8% in HSE06 and DD-PBE0, while HISS's scattered by 12%. For 24 of bare vacancies, the root mean square difference was 5% in HSE06 and DD-PBE0, 10% in r²SCAN and 14% in HISS. ", "lab_check": "We found no measured barrier or rate that is known to be this defect's, so these values are unchecked. Models of films' anneals and transistors' drift that were built on like calculations have missed their tests against measurements.", "cell": {"atoms": "In72 O108", "side_Å": 13.45, "film's_density_g/cm³": 6.77}, "site": "cell 6, site 162 (In4), an O that was chosen at random, apart from its cell's others", "charges": [{"charge": "+2", "start": {"vacant_O_site_in_the_perfect_film,_which_isn't_the_chosen_one": {"its_metals_(and_how_many_O_each_has)": "In at 2.06 Å (6 O), In at 2.12 Å (6 O), In at 2.13 Å (6 O)", "Bader_charge_e": -1.3, "electron's_potential_energy_over_the_mean_at_O_eV": 0.56}}, "search": "11 relaxations at neighbouring places, 14 NEBs and 15 saddles", "hops": [{"hop": "the vacancy moves", "saddles_on_the_way": 1, "film's_change": {"furthest_move": "O by 1.56 Å", "move_over_0.5_Å": "3 O and 1 In", "bonds_broken": "2 In–O", "bonds_made": "2 In–O"}, "saddle": {"its_unstable_mode_moves_most": "O", "moving_O's_metals": "In at 2.00 Å (6 O), In at 2.04 Å (5 O)", "atoms_within_3.5_Å_of_the_moving_O_xyz": "O 0.00 0.00 0.00; In 0.81 -0.41 1.78; In -1.96 0.10 -0.55; O -0.79 1.51 -1.98; In 0.79 2.56 -0.68; O 2.86 -0.02 0.37; In 0.19 -3.08 -0.86; O -0.02 1.36 2.97; O -0.67 -1.40 2.93; O -2.90 1.57 0.60; O -1.00 -2.22 -2.40; O -3.14 -1.30 0.56; In -1.54 2.42 2.00", "imaginary_wavenumber_cm⁻¹": 145}, "end": {"metals_about_the_emptied_site": "In3"}, "end_over_the_start_eV": {"r²SCAN": 0.59, "HSE06": 0.55, "DD-PBE0": 0.56, "HISS": 0.53, "HSE06, relaxed": 0.47}, "barrier_eV": {"r²SCAN": 0.79, "HSE06": 0.8, "DD-PBE0": 0.8, "HISS": 0.84, "HSE06, relaxed": 0.8}, "barrier's_range_across_methods": {"eV": 0.05, "percent_of_their_mean": 6}, "zero-point_change_eV": 0.0, "rates": {"100 °C": {"prefactor_THz": 8.6, "log10_of_the_rate_per_second": {"r²SCAN": 2.2, "HSE06": 2.1, "DD-PBE0": 2.1, "HISS": 1.6, "HSE06, relaxed": 2.1}, "range_in_decades": 0.7}, "250 °C": {"prefactor_THz": 9.0, "log10_of_the_rate_per_second": {"r²SCAN": 5.3, "HSE06": 5.3, "DD-PBE0": 5.3, "HISS": 4.9, "HSE06, relaxed": 5.2}, "range_in_decades": 0.5}, "400 °C": {"prefactor_THz": 9.2, "log10_of_the_rate_per_second": {"r²SCAN": 7.0, "HSE06": 7.0, "DD-PBE0": 7.0, "HISS": 6.7, "HSE06, relaxed": 7.0}, "range_in_decades": 0.4}}}, {"hop": "the vacancy moves", "saddles_on_the_way": 3, "film's_change": {"furthest_move": "O by 2.02 Å", "move_over_0.5_Å": "8 O and 2 In", "bonds_broken": "8 In–O", "bonds_made": "6 In–O"}, "saddle": {"its_unstable_mode_moves_most": "O", "moving_O's_metals": "In at 2.04 Å (5 O), In at 2.16 Å (5 O), In at 2.47 Å (6 O)", "atoms_within_3.5_Å_of_the_moving_O_xyz": "O 0.00 0.00 0.00; In 1.80 -0.93 -0.22; In -0.41 2.11 -0.08; In -1.14 -2.17 -0.26; In -0.95 0.06 2.59; O -2.13 -1.16 1.36; O 0.75 -2.63 0.60; O -1.94 1.56 1.35; O -1.83 1.68 -1.55; O 1.58 2.56 -0.12; O -2.46 -1.01 -1.47; In -1.22 0.16 -2.89; In -3.21 0.33 0.03; O 1.01 -0.66 3.19", "imaginary_wavenumber_cm⁻¹": 96}, "end": {"metals_about_the_emptied_site": "In4"}, "end_over_the_start_eV": {"r²SCAN": 0.93, "HSE06": 0.94, "DD-PBE0": 0.94, "HISS": 1.02, "HSE06, relaxed": 0.94}, "barrier_eV": {"r²SCAN": 1.12, "HSE06": 1.14, "DD-PBE0": 1.13, "HISS": 1.23, "HSE06, relaxed": 1.13}, "barrier's_range_across_methods": {"eV": 0.11, "percent_of_their_mean": 9}, "zero-point_change_eV": -0.01, "rates": {"100 °C": {"prefactor_THz": 64.0, "log10_of_the_rate_per_second": {"r²SCAN": -1.3, "HSE06": -1.5, "DD-PBE0": -1.5, "HISS": -2.8, "HSE06, relaxed": -1.5}, "range_in_decades": 1.5}, "250 °C": {"prefactor_THz": 67.0, "log10_of_the_rate_per_second": {"r²SCAN": 3.1, "HSE06": 2.9, "DD-PBE0": 2.9, "HISS": 2.0, "HSE06, relaxed": 2.9}, "range_in_decades": 1.1}, "400 °C": {"prefactor_THz": 69.0, "log10_of_the_rate_per_second": {"r²SCAN": 5.5, "HSE06": 5.3, "DD-PBE0": 5.4, "HISS": 4.7, "HSE06, relaxed": 5.4}, "range_in_decades": 0.8}}}, {"hop": "the vacancy moves", "saddles_on_the_way": 1, "film's_change": {"furthest_move": "O by 2.19 Å", "move_over_0.5_Å": "3 O and 1 In", "bonds_broken": "3 In–O", "bonds_made": "4 In–O"}, "saddle": {"its_unstable_mode_moves_most": "O", "moving_O's_metals": "In at 1.93 Å (4 O), In at 1.98 Å (5 O)", "atoms_within_3.5_Å_of_the_moving_O_xyz": "O 0.00 0.00 0.00; In 1.50 0.55 -1.09; In -1.15 -0.06 1.61; O -2.54 -0.88 0.17; O -0.40 -1.12 -2.43; O 0.35 -1.19 2.61; In -1.50 -2.28 -0.97; O 3.25 0.58 0.02; In 1.20 -2.82 1.27; O 0.19 -3.36 -0.43", "imaginary_wavenumber_cm⁻¹": 157}, "end": {"metals_about_the_emptied_site": "In3"}, "end_over_the_start_eV": {"r²SCAN": 0.28, "HSE06": 0.28, "DD-PBE0": 0.28, "HISS": 0.25, "HSE06, relaxed": 0.26}, "barrier_eV": {"r²SCAN": 1.23, "HSE06": 1.17, "DD-PBE0": 1.18, "HISS": 1.15, "HSE06, relaxed": 1.16}, "barrier's_range_across_methods": {"eV": 0.09, "percent_of_their_mean": 7}, "zero-point_change_eV": 0.03, "rates": {"100 °C": {"prefactor_THz": 0.59, "log10_of_the_rate_per_second": {"r²SCAN": -4.9, "HSE06": -4.0, "DD-PBE0": -4.1, "HISS": -3.7, "HSE06, relaxed": -3.9}, "range_in_decades": 1.2}, "250 °C": {"prefactor_THz": 0.68, "log10_of_the_rate_per_second": {"r²SCAN": 0.0, "HSE06": 0.6, "DD-PBE0": 0.5, "HISS": 0.8, "HSE06, relaxed": 0.7}, "range_in_decades": 0.8}, "400 °C": {"prefactor_THz": 0.73, "log10_of_the_rate_per_second": {"r²SCAN": 2.6, "HSE06": 3.1, "DD-PBE0": 3.1, "HISS": 3.3, "HSE06, relaxed": 3.2}, "range_in_decades": 0.7}}}]}, {"charge": "0", "start": {"vacant_O_site_in_the_perfect_film": {"its_metals_(and_how_many_O_each_has)": "In at 2.06 Å (5 O), In at 2.13 Å (6 O), In at 2.21 Å (5 O), In at 2.44 Å (6 O)", "Bader_charge_e": -1.27, "electron's_potential_energy_over_the_mean_at_O_eV": -0.27}, "trapped_electrons": {"of_the_highest_filled_level": "In with 4 O has 22% (and gains 0.67 e), In with 5 O has 10% (and gains 0.31 e)", "closest_of_those_metals": "In–In at 2.86 Å, against 3.10 in the perfect film"}}, "search": "13 relaxations at neighbouring places, 10 NEBs and 10 saddles", "ionising": "It can give electrons to the conduction band. In r²SCAN the lowest such way found has its top 0.85 eV over the start. That is only an upper bound, and has no rate, since the band lies well over its true edge at this k-point. That way is lower than any hop that was found at this charge, so in r²SCAN it would probably ionise first.", "hops": [{"hop": "the vacancy moves", "saddles_on_the_way": 2, "film's_change": {"furthest_move": "O by 3.97 Å", "move_over_0.5_Å": "1 O and 1 In", "bonds_broken": "2 In–O", "bonds_made": "3 In–O"}, "saddle": {"its_unstable_mode_moves_most": "O", "moving_O's_metals": "In at 2.15 Å (5 O), In at 2.32 Å (6 O), In at 2.36 Å (5 O), In at 2.55 Å (5 O)", "atoms_within_3.5_Å_of_the_moving_O_xyz": "O 0.00 0.00 0.00; In 0.68 -0.38 2.00; In -0.39 1.79 -1.43; In 0.30 -2.16 -0.91; O 1.93 -1.56 0.35; In 2.47 0.33 -0.51; O -1.92 0.35 -2.04; O 1.50 1.28 -2.06; O -0.87 0.68 2.88; In -2.69 -1.30 -0.90; O -1.68 2.76 0.03; O 0.78 -1.52 -2.80; O -3.28 0.29 0.38; In -2.19 1.88 1.93", "imaginary_wavenumber_cm⁻¹": 155}, "end": {"trapped_electrons": {"of_the_highest_filled_level": "In with 3 O has 25% (and gains 0.68 e), In with 4 O has 6% (and gains 0.18 e)", "closest_of_those_metals": "In–In at 4.12 Å, against 4.04 in the perfect film"}, "metals_about_the_emptied_site": "In4"}, "end_over_the_start_eV": {"r²SCAN": 0.3, "HSE06": 0.31, "DD-PBE0": 0.33, "HISS": 0.29}, "barrier_eV": {"r²SCAN": 2.59, "HISS": 3.06}, "barrier's_range_across_methods": {"eV": 0.47, "percent_of_their_mean": 17}, "zero-point_change_eV": -0.02, "notes": ["At the saddle, in HSE06 and DD-PBE0, the electrons lie in the conduction band, so there is no value.", "At the saddle, in r²SCAN, HISS and relaxed HSE06, the highest filled level lies over the conduction edge or within 0.3 eV of it, so in a larger cell the band may take its electrons.", "At the saddle, in HSE06, DD-PBE0 and HISS, two electrons are unpaired, though the structure was found without spin.", "At the saddle, the program warns of gap_may_close in HSE06, DD-PBE0 and relaxed HSE06.", "At the end, in r²SCAN and HSE06, the highest filled level lies over the conduction edge or within 0.3 eV of it, so in a larger cell the band may take its electrons."]}], "notes": ["At the start, in r²SCAN, the highest filled level lies over the conduction edge or within 0.3 eV of it, so in a larger cell the band may take its electrons.", "At the start, relaxing in HSE06 led to another structure, with a move of 0.8 Å, so that has no value."]}], "note_on_the_runs": "A run of rough relaxations has up to four, with the time of all and the steps of the longest.", "run_times": ["rough r²SCAN relaxations of a search, in our DFT code, 7 runs (179 atoms): 53 to 542 s each on 8 vCPUs (AMD EPYC).", "rough r²SCAN bands, with their saddles and descents, in our DFT code, 24 runs (179 atoms): 344 to 1,871 s each on 8 vCPUs (AMD EPYC).", "r²SCAN saddle search and single point, in our DFT code, 5 runs (179 atoms): 303 to 793 s each on 8 vCPUs (AMD EPYC).", "single points in HSE06, DD-PBE0, HISS, with the search for lower states, in our DFT code, 8 runs (179 atoms): 37 to 229 s each on one H200.", "HSE06 saddle search and single point, in our DFT code, 4 runs (179 atoms): 28 to 37 s each on one H200.", "r²SCAN relaxation and single point, in our DFT code, 4 runs (179 atoms): 291 to 455 s each on 8 vCPUs (AMD EPYC).", "HSE06 relaxation and single point, in our DFT code, 4 runs (179 atoms): 23 to 32 s each on one H200.", "the whole cell's rough r²SCAN force constants, by finite differences, in our DFT code, 6 runs (179 atoms): 211 to 254 s each on one H200."]}